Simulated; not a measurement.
{"property": "nucleation of a metal on a surface: a small cluster, flat against heaped", "metal": "Fe", "atoms": 6, "substrate": "monolayer 1T-HfS₂", "series": ["Fe clusters on monolayer 1T-HfS₂, by the number of atoms", "Clusters of 6 atoms on monolayer 1T-HfS₂, by the metal", "Clusters of 6 Fe atoms, by the substrate"], "slab": "It's one free-standing layer. Its cell has 48 atoms.", "method": "Plane-wave PAW DFT, with a dipole correction, a 2×2 k-mesh and 0.03 eV of Gaussian smearing, from which the energies are extrapolated to none. r²SCAN+rVV10 (cutoff 510 eV) chose the structures. PBEsol (420 eV) and rev-vdW-DF2 (420 eV) relaxed those again wherever they give a value, with no wider search. Each of these has its own lattice constant. HSE06+D3(BJ) (420 eV) gives single points on r²SCAN+rVV10's structures. In the DFT code each final energy had a search for lower electronic states with collinear spins, which doesn't try every magnetic order. There is no spin–orbit, zero-point or thermal term, and no vibrations were calculated. The free atom is in each method's lowest state, which needn't be the real atom's.", "search": "The learned potentials PET-MAD-S v1.6.0 and PET-OMat-S v1.0.0 (with D3) and a third one relaxed 590 random, grown and altered starts, and any that split or came within 4.3 Å of its periodic image was dropped. r²SCAN+rVV10 at 450 eV on a 1×1 k-mesh shifted off Γ began to relax 24 of their low structures, and went on with 9, of which 5 had the full settings. A potential also chose some of the relaxations' steps, but every structure here ends on DFT's own forces (at most 0.06 eV/Å, or 0.08 in the other relaxed methods).", "definitions": "A cluster is heaped if an atom sits on top of others, or stands over 1.2 Å above one and clearly further from the slab, so an upright one counts. Any other is called flat, and can be tilted, puckered or even three-dimensional. Either may be a saddle. One under which a bond of the slab has parted counts apart, as reacted. Reactions, alloying and defects weren't searched for. But for their difference, the energies are of the lower of flat and heaped, and a positive binding is a gain.", "known_errors": "This method missed our own marks against measurements. In r²SCAN+rVV10, dimers' binding on metals had a median error of 47% (0.09 eV; always guessing the measured median gives 34%), too strong in 6 of 14, with the right sign in 10 of 11 changes over 0.1 eV. Lone atoms' binding, nearly all on metals, had a median error of 26% (0.53 eV; always guessing the measured median gives 15%), too strong in 21 of 26, with the right sign in 48 of 62 changes over 0.1 eV. Whether the flat cluster of six is the lower gave the observed wetting in 50 of 59 pairs, and wrongly said 'wets' in 9 and 'does not wet' in 0, while guessing that metals alone are wetted gets 50. No nitride, silica or passivated face was among these. A search of twice the effort from another seed, on 25 random pairs of this sort, ended over 0.1 eV lower for 8 of 129 structures and as much higher for 1 (by at most 1.2 eV, or 11% of that one's binding against free atoms). It found 6 forms that the first hadn't, and missed 3. With a denser mesh (and a metal one layer thicker) or a wider sheet, the binding per atom of 12 clusters of four against free atoms moved by at most 0.09 eV (2%). Heaped less flat moved by at most 0.11 eV (10% of its mean size), but for one case whose new search missed the lowest heap, by 2.0 eV.", "doubts": ["Some of these results are doubtful; see the notes after them."], "note": "Its flat form's atoms differ in height by 1.8 Å, so that form isn't a level layer.", "energies_eV": {"heaped less flat, for the whole cluster (positive if flat is lower)": {"r²SCAN+rVV10": -0.3, "PBEsol": -0.13, "rev-vdW-DF2": -0.09, "HSE06+D3(BJ)": -0.34}, "binding per atom, against lone adatoms": {"r²SCAN+rVV10": -0.33, "PBEsol": -0.34, "rev-vdW-DF2": -0.28, "HSE06+D3(BJ)": -0.3}, "binding of the last atom, against a lone adatom": {"r²SCAN+rVV10": -0.12, "PBEsol": -0.11, "rev-vdW-DF2": -0.05}, "energy per atom over the bulk metal": {"r²SCAN+rVV10": 1.6, "PBEsol": 1.33, "rev-vdW-DF2": 1.42}, "binding per atom, against free atoms": {"r²SCAN+rVV10": 3.28, "PBEsol": 4.33, "rev-vdW-DF2": 3.61, "HSE06+D3(BJ)": 2.33}, "binding against two clusters, of 4 and 2 atoms": {"r²SCAN+rVV10": 0.6, "PBEsol": -0.06, "rev-vdW-DF2": 0.22, "HSE06+D3(BJ)": 0.68}, "binding against two clusters, of 3 and 3 atoms": {"r²SCAN+rVV10": 0.35, "PBEsol": -0.21, "rev-vdW-DF2": 0.06}}, "agreement_on_the_sign": {"heaped less flat, for the whole cluster (positive if flat is lower)": "all 4 methods agree", "binding per atom, against lone adatoms": "all 4 methods agree"}, "changes_of_form": ["The methods' values for the flat cluster are of unlike magnetic states, whose atoms' moments sum to 15.5 μB in r²SCAN+rVV10, 9.9 μB in PBEsol, 10.0 μB in rev-vdW-DF2 and 16.5 μB in HSE06+D3(BJ)."], "reacted_over_the_lowest_intact_in_r²SCAN+rVV10_eV": -0.78, "structures_in_r²SCAN+rVV10": {"surface_cell_ang": [[14.53, 0.0], [7.27, 12.59]], "flat": {"shape": "three-dimensional", "raised_atoms": 0, "distances_between_neighbours_ang": [2.37, 2.39, 2.4, 2.4, 2.4, 2.47, 2.57, 2.61], "each_atom's_nearest_in_the_slab_ang": ["S 2.49", "S 2.24, S 2.25, S 2.43", "S 2.26, S 2.29", "S 2.20, S 2.25, S 2.33", "S 2.25, S 2.30", "S 2.19, S 2.20, S 2.30"], "heights_over_the_clean_slab's_highest_atom_but_H_ang": [2.37, 0.78, 1.19, 0.68, 1.14, 0.59], "largest_move_of_a_slab_atom_but_H_ang": 0.19, "bader_charge_e": 2.04, "atoms'_Hirshfeld_moments_muB": [3.4, 2.3, 2.7, 2.4, 2.6, 2.2], "moment_of_the_cell_muB": 14.0, "highest_filled_and_lowest_empty_level_on_the_mesh_from_the_vacuum_eV": [-4.53, -4.39], "binding_within_the_cluster_lifted_off_and_frozen_eV": 10.83, "binding_of_that_frozen_cluster_to_the_slab_eV": 8.57, "distance_to_its_periodic_image_ang": 8.6, "atoms_from_its_middle_ang": ["Fe 0.17 -0.77 1.24", "Fe -1.18 0.40 -0.35", "Fe -1.52 -1.94 0.07", "Fe 0.78 -2.67 -0.44", "Fe 1.00 1.33 0.02", "Fe 0.74 3.65 -0.53"], "nearest_slab_atoms_ang": ["S 0.74 5.77 -1.07", "S 0.90 -0.59 -1.13", "S -1.11 2.55 -0.97", "S 2.63 -3.79 -1.08", "S -3.05 -0.64 -1.03", "S -1.11 -3.90 -0.99", "S 2.68 2.52 -1.02", "Hf -1.03 -1.63 -2.52", "Hf 0.72 1.52 -2.64", "Hf 2.53 4.60 -2.54", "Hf -1.06 4.60 -2.55", "Hf -2.85 1.47 -2.54", "Hf 0.74 -4.80 -2.53", "Hf 2.54 -1.70 -2.68"]}, "heaped": {"shape": "three-dimensional", "raised_atoms": 1, "distances_between_neighbours_ang": [2.37, 2.37, 2.37, 2.37, 2.38, 2.57, 2.58, 2.66, 2.67], "each_atom's_nearest_in_the_slab_ang": ["S 2.27, S 2.27, S 2.31", "S 2.27, S 2.31", "S 2.13, S 2.24, S 2.37", "S 2.39", "S 2.13, S 2.24, S 2.37", "S 2.27, S 2.31"], "heights_over_the_clean_slab's_highest_atom_but_H_ang": [0.74, 1.14, 0.68, 2.25, 0.68, 1.14], "largest_move_of_a_slab_atom_but_H_ang": 0.18, "bader_charge_e": 2.19, "atoms'_Hirshfeld_moments_muB": [2.4, 2.8, 2.3, 3.4, 2.3, 2.8], "moment_of_the_cell_muB": 15.5, "work_function_eV": 4.39, "binding_within_the_cluster_lifted_off_and_frozen_eV": 11.55, "binding_of_that_frozen_cluster_to_the_slab_eV": 8.16, "distance_to_its_periodic_image_ang": 10.2, "atoms_from_its_middle_ang": ["Fe 1.46 0.84 -0.36", "Fe 1.72 -1.48 0.03", "Fe -2.15 0.67 -0.42", "Fe -0.12 -0.07 1.14", "Fe -0.49 -2.19 -0.42", "Fe -0.42 2.23 0.03"], "nearest_slab_atoms_ang": ["S -0.39 -0.22 -1.22", "S -4.07 -0.28 -1.05", "S -2.28 -3.38 -1.05", "S -2.32 2.97 -0.96", "S 1.42 -3.49 -0.96", "S 3.36 -0.23 -1.00", "S 1.48 3.03 -1.00", "Hf -0.41 1.85 -2.63", "Hf 1.39 -1.27 -2.63", "Hf -2.20 -1.27 -2.63", "Hf 3.23 1.86 -2.55", "Hf -4.03 1.85 -2.54", "Hf -0.42 -4.42 -2.54"]}, "reacted": {"shape": "three-dimensional", "distances_between_neighbours_ang": [2.35, 2.41, 2.42, 2.42, 2.46, 2.48, 2.5, 2.57, 2.57, 2.62, 2.68, 2.7], "each_atom's_nearest_in_the_slab_ang": ["S 2.23, S 2.26", "Hf 2.50, S 2.50, Hf 2.58, S 2.61", "S 2.34, S 2.45, S 2.47", "S 2.19", "S 2.31, S 2.35, S 2.47", "S 2.26, S 2.30"], "heights_over_the_clean_slab's_highest_atom_but_H_ang": [1.17, -0.37, 0.53, 2.21, 0.54, 0.82], "slab_bonds_parted": {"Hf–S": 4}, "largest_move_of_a_slab_atom_but_H_ang": 2.77, "bader_charge_e": 1.72, "atoms'_Hirshfeld_moments_muB": [2.9, 2.3, 2.9, 3.5, 2.7, 2.7], "moment_of_the_cell_muB": 16.0, "highest_filled_and_lowest_empty_level_on_the_mesh_from_the_vacuum_eV": [-4.89, -4.64], "distance_to_its_periodic_image_ang": 10.6, "atoms_from_its_middle_ang": ["Fe 0.29 -2.18 0.35", "Fe 0.45 -0.42 -1.18", "Fe 1.57 1.53 -0.29", "Fe 0.32 0.05 1.39", "Fe -1.00 1.67 -0.28", "Fe -1.63 -0.65 0.00"], "nearest_slab_atoms_ang": ["S 0.30 2.22 1.55", "S -1.68 -2.87 -0.43", "S 2.18 -2.20 -0.89", "S -3.26 0.79 -0.77", "S -1.45 3.89 -0.90", "S 2.14 3.82 -0.97", "S 3.83 0.81 -0.97", "Hf 2.34 -0.13 -2.80", "Hf -1.64 -0.02 -2.64", "S 0.26 -1.35 -3.61", "Hf 0.32 2.74 -2.46", "Hf 0.26 -3.41 -2.15", "Hf -3.29 2.90 -2.32"]}}, "states_in_HSE06+D3(BJ)": {"flat": {"moment_of_the_cell_muB": 14.0, "highest_filled_and_lowest_empty_level_on_the_mesh_from_the_vacuum_eV": [-4.41, -4.15]}, "heaped": {"moment_of_the_cell_muB": 16.0, "work_function_eV": 4.25}, "clean slab": {"band_edges_from_the_vacuum_on_a_3x3_mesh_through_Gamma_eV": [-7.02, -4.89]}, "D3's_part_of_heaped_less_flat_which_can_jump_with_coordination_eV": -0.03}, "lone_adatom": {"binding_against_the_free_atom_eV": {"r²SCAN+rVV10": 3.61, "PBEsol": 4.67, "rev-vdW-DF2": 3.88, "HSE06+D3(BJ)": 2.63}, "in_r²SCAN+rVV10": {"each_atom's_nearest_in_the_slab_ang": ["S 2.22, S 2.22, S 2.22"], "heights_over_the_clean_slab's_highest_atom_but_H_ang": [0.52], "largest_move_of_a_slab_atom_but_H_ang": 0.1, "bader_charge_e": 0.56, "atoms'_Hirshfeld_moments_muB": [2.5], "moment_of_the_cell_muB": 2.0, "highest_filled_and_lowest_empty_level_on_the_mesh_from_the_vacuum_eV": [-5.71, -4.84]}}, "free_atom's_unpaired_electrons": {"r²SCAN+rVV10": 4.0, "PBEsol": 4.0, "rev-vdW-DF2": 4.0, "HSE06+D3(BJ)": 4.0}, "bulk_metal_cohesive_energy_eV": {"r²SCAN+rVV10": 4.88, "PBEsol": 5.66, "rev-vdW-DF2": 5.03}, "clean_slab_in_r²SCAN+rVV10": {"band_edges_from_the_vacuum_on_a_3x3_mesh_through_Gamma_eV": [-6.71, -5.08]}, "other_runs": "Those of the lone adatom, the clean slab and the other references are in this pair's record of two atoms, and each smaller cluster's in its own.", "notes_on_the_results": {"doubts": ["With 2 and 6 Fe a reacted structure lies lower in r²SCAN+rVV10, so the intact ones that the energies use are only metastable."]}, "run_times": ["relaxations with a learned potential, and not DFT, 5 runs (54 atoms): 1 to 26 s each on one shared H100.", "search for a cluster's structures on the learned potential PET-MAD-S v1.6.0 (54 atoms): 579 s on 8 vCPUs (AMD EPYC).", "search for a cluster's structures on the learned potential PET-OMat-S v1.0.0 (54 atoms): 332 s on 8 vCPUs (AMD EPYC).", "r²SCAN+rVV10 points of a first look at a cluster, in the DFT code, 8 runs (54 atoms): 11 to 13 s each on one H100.", "r²SCAN+rVV10 points of a first look at a cluster (first steps chosen on PET-MAD-S v1.6.0, corrected to them), in the DFT code, 10 runs (54 atoms): 18 to 21 s each on one H100.", "r²SCAN+rVV10 points of a first look at a cluster (first steps chosen on PET-OMat-S v1.0.0, corrected to them), in the DFT code, 6 runs (54 atoms): 17 to 18 s each on one H100.", "r²SCAN+rVV10 points that relax a cluster, in the DFT code, 3 runs (54 atoms): 13 s each on one H100.", "r²SCAN+rVV10 points that relax a cluster (first steps chosen on PET-OMat-S v1.0.0, corrected to them), in the DFT code, 2 runs (54 atoms): 20 s each on one H100.", "r²SCAN+rVV10 points that relax a cluster (first steps chosen on PET-MAD-S v1.6.0, corrected to them), in the DFT code, 4 runs (54 atoms): 31 to 40 s each on one H100.", "r²SCAN+rVV10 points that relax a cluster, with the search for lower states, in the DFT code, 3 runs (54 atoms): 43 to 49 s each on one H100.", "r²SCAN+rVV10 points that relax a cluster, with the search for lower states (first steps chosen on PET-MAD-S v1.6.0, corrected to them), in the DFT code (54 atoms): 71 s on one H100.", "r²SCAN+rVV10 points that relax a cluster, with the search for lower states (first steps chosen on PET-OMat-S v1.0.0, corrected to them), in the DFT code (54 atoms): 58 s on one H100.", "PBEsol points that relax a cluster, with the search for lower states, in the DFT code (54 atoms): 80 s on one H100.", "rev-vdW-DF2 points that relax a cluster, with the search for lower states, in the DFT code (54 atoms): 83 s on one H100.", "HSE06+D3(BJ) single point of a cluster on its slab, with the search for lower states, in the DFT code, 2 runs (54 atoms): 179 to 208 s each on one H100.", "r²SCAN+rVV10 single points of a cluster lifted off its slab, with the search for lower states, in the DFT code, 2 runs (6 atoms): 24 to 33 s each on one H100.", "PBEsol points that relax a cluster, with the search for lower states (first steps chosen on PET-MAD-S v1.6.0, corrected to them), in the DFT code (54 atoms): 54 s on one H100.", "rev-vdW-DF2 points that relax a cluster, with the search for lower states (first steps chosen on PET-MAD-S v1.6.0, corrected to them), in the DFT code (54 atoms): 63 s on one H100."]}